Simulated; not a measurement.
{"series": "Interstitials diffusing along the Σ3 (112)[1-10] symmetric tilt boundary of IrAl (CsCl type)", "what_changes": "the moving element", "about": "These values are gathered from the members' own records, and the series may have further members that aren't given here. A pair of members is compared in the methods that have both. The methods disagree on it if two put it in opposite orders, each by more than any stated margin, and it's otherwise too close to tell if one is within that margin. Signs are counted likewise. A percentage is null where the mean size is within the margin. Agreement between methods doesn't show that they're right.", "quantities": [{"quantity": "migration barrier in the easiest direction, in eV", "methods_and_checks": ["r²SCAN forms and saddles in the DFT code, from a learned potential's search, with the other methods as single points on those structures, scaled to their own lattices. They're at 0 K, with one defect in a small periodic cell. Each migration barrier counts from the lowest state in its own cell, so a boundary that binds the mover can have a higher one than the crystal and still carry more. A migration barrier leaves out the cost of forming the defect. Antisites weren't sought beside a guest, while one of the host's own defects stands for any small group that was found with that atom less or more. Too few measurements could be compared to pass or fail our migration barriers in conducting compounds. The mean error of r²SCAN was 1.56 eV for 3 loosely measured activation energies of guests in films of TiN (205% of their size, with all of ours too high). Such measurements disagree widely, and a film may have open gaps between its grains."], "members": [{"member": "H as an interstitial", "r²SCAN": 0.88, "PBEsol": 0.89, "RPBE": 0.81}, {"member": "N as an interstitial", "r²SCAN": 1.38, "PBEsol": 1.25, "RPBE": 1.19}, {"member": "O as an interstitial", "r²SCAN": 1.58, "PBEsol": 1.38, "RPBE": 1.4}, {"member": "F as an interstitial", "r²SCAN": 1.72, "PBEsol": 1.56, "RPBE": 1.48}, {"member": "the Al interstitial", "r²SCAN": 0.94, "PBEsol": 0.97, "RPBE": 0.91}, {"member": "the Ir interstitial", "r²SCAN": 1.07, "PBEsol": 1.02, "RPBE": 1.0}], "agreement": {"margin": 0.05, "all methods": {"on_each_member's_sign": {"agree": 6, "disagree": 0}, "on_each_pair's_order": {"agree": 14, "disagree": 0, "too_close_to_tell": 1}}, "PBEsol against r²SCAN": {"on_each_member's_sign": {"agree": 6, "disagree": 0}, "on_each_pair's_order": {"agree": 14, "disagree": 0, "too_close_to_tell": 1}, "mean_difference": -0.0833, "mean_absolute_difference_as_percent_of_the_mean_size": 7.7, "mean_absolute_difference_in_changes_between_members_as_percent_of_their_mean_size": 27.1}, "RPBE against r²SCAN": {"on_each_member's_sign": {"agree": 6, "disagree": 0}, "on_each_pair's_order": {"agree": 15, "disagree": 0}, "mean_difference": -0.13, "mean_absolute_difference_as_percent_of_the_mean_size": 10.3, "mean_absolute_difference_in_changes_between_members_as_percent_of_their_mean_size": 23.6}}}, {"quantity": "segregation energy of the lowest state, in eV (negative where it's bound)", "methods_and_checks": [{"for": ["H as an interstitial"], "about": "r²SCAN forms and saddles in the DFT code, from a learned potential's search, with the other methods as single points on those structures, scaled to their own lattices. They're at 0 K, with one defect in a small periodic cell. Each migration barrier counts from the lowest state in its own cell, so a boundary that binds the mover can have a higher one than the crystal and still carry more. A migration barrier leaves out the cost of forming the defect. Antisites weren't sought beside a guest, while one of the host's own defects stands for any small group that was found with that atom less or more. Too few measurements could be compared to pass or fail our migration barriers in conducting compounds. The mean error of r²SCAN was 1.56 eV for 3 loosely measured activation energies of guests in films of TiN (205% of their size, with all of ours too high). Such measurements disagree widely, and a film may have open gaps between its grains."}, {"for": ["N as an interstitial", "O as an interstitial", "F as an interstitial", "the Al interstitial", "the Ir interstitial"], "about": "r²SCAN forms and saddles in the DFT code, from a learned potential's search, with the other methods as single points on those structures, scaled to their own lattices. They're at 0 K, with one defect in a small periodic cell. Each migration barrier counts from the lowest state in its own cell, so a boundary that binds the mover can have a higher one than the crystal and still carry more. A migration barrier leaves out the cost of forming the defect. Antisites weren't sought beside a guest, while one of the host's own defects stands for any small group that was found with that atom less or more. Too few measurements could be compared to pass or fail our migration barriers in conducting compounds. The mean error of r²SCAN was 1.56 eV for 3 loosely measured activation energies of guests in films of TiN (205% of their size, with all of ours too high). Such measurements disagree widely, and a film may have open gaps between its grains. The perfect crystal's energy, from which a segregation energy counts, is corrected to a cell of 432 sites, by r²SCAN's change there, in every method. "}], "members": [{"member": "H as an interstitial", "r²SCAN": -1.05, "PBEsol": -0.97, "RPBE": -0.93}, {"member": "N as an interstitial", "r²SCAN": -1.94, "PBEsol": -1.74, "RPBE": -1.6}, {"member": "O as an interstitial", "r²SCAN": -1.87, "PBEsol": -1.64, "RPBE": -1.6}, {"member": "F as an interstitial", "r²SCAN": -2.21, "PBEsol": -2.04, "RPBE": -1.95}, {"member": "the Al interstitial", "r²SCAN": -2.92, "PBEsol": -2.75, "RPBE": -2.58}, {"member": "the Ir interstitial", "r²SCAN": -2.47, "PBEsol": -2.22, "RPBE": -2.08}], "agreement": {"margin": 0.05, "all methods": {"on_each_member's_sign": {"agree": 6, "disagree": 0}, "on_each_pair's_order": {"agree": 14, "disagree": 0, "too_close_to_tell": 1}}, "PBEsol against r²SCAN": {"on_each_member's_sign": {"agree": 6, "disagree": 0}, "on_each_pair's_order": {"agree": 15, "disagree": 0}, "mean_difference": 0.183, "mean_absolute_difference_as_percent_of_the_mean_size": 8.8, "mean_absolute_difference_in_changes_between_members_as_percent_of_their_mean_size": 9.3}, "RPBE against r²SCAN": {"on_each_member's_sign": {"agree": 6, "disagree": 0}, "on_each_pair's_order": {"agree": 14, "disagree": 0, "too_close_to_tell": 1}, "mean_difference": 0.287, "mean_absolute_difference_as_percent_of_the_mean_size": 13.8, "mean_absolute_difference_in_changes_between_members_as_percent_of_their_mean_size": 14.5}}}, {"quantity": "migration barrier in the easiest direction less the perfect crystal's, in eV", "methods_and_checks": ["r²SCAN forms and saddles in the DFT code, from a learned potential's search, with the other methods as single points on those structures, scaled to their own lattices. They're at 0 K, with one defect in a small periodic cell. Each migration barrier counts from the lowest state in its own cell, so a boundary that binds the mover can have a higher one than the crystal and still carry more. A migration barrier leaves out the cost of forming the defect. Antisites weren't sought beside a guest, while one of the host's own defects stands for any small group that was found with that atom less or more. Too few measurements could be compared to pass or fail our migration barriers in conducting compounds. The mean error of r²SCAN was 1.56 eV for 3 loosely measured activation energies of guests in films of TiN (205% of their size, with all of ours too high). Such measurements disagree widely, and a film may have open gaps between its grains."], "members": [{"member": "H as an interstitial", "r²SCAN": 0.31, "PBEsol": 0.34, "RPBE": 0.26}, {"member": "N as an interstitial", "r²SCAN": 0.9, "PBEsol": 0.75, "RPBE": 0.75}, {"member": "O as an interstitial", "r²SCAN": 1.32, "PBEsol": 1.09, "RPBE": 1.15}, {"member": "F as an interstitial", "r²SCAN": 1.23, "PBEsol": 1.17, "RPBE": 1.08}, {"member": "the Al interstitial", "r²SCAN": 0.36, "PBEsol": 0.46, "RPBE": 0.41}, {"member": "the Ir interstitial", "r²SCAN": 0.42, "PBEsol": 0.41, "RPBE": 0.43}], "agreement": {"margin": 0.05, "all methods": {"on_each_member's_sign": {"agree": 6, "disagree": 0}, "on_each_pair's_order": {"agree": 12, "disagree": 1, "too_close_to_tell": 2}}, "PBEsol against r²SCAN": {"on_each_member's_sign": {"agree": 6, "disagree": 0}, "on_each_pair's_order": {"agree": 12, "disagree": 1, "too_close_to_tell": 2}, "mean_difference": -0.0533, "mean_absolute_difference_as_percent_of_the_mean_size": 12.8, "mean_absolute_difference_in_changes_between_members_as_percent_of_their_mean_size": 27.5}, "RPBE against r²SCAN": {"on_each_member's_sign": {"agree": 6, "disagree": 0}, "on_each_pair's_order": {"agree": 13, "disagree": 0, "too_close_to_tell": 2}, "mean_difference": -0.0767, "mean_absolute_difference_as_percent_of_the_mean_size": 12.8, "mean_absolute_difference_in_changes_between_members_as_percent_of_their_mean_size": 20.6}}}, {"quantity": "activation energy of that mover's dilute flux in the easiest direction less the perfect crystal's, in eV (with the segregation energy counted)", "methods_and_checks": [{"for": ["H as an interstitial"], "about": "r²SCAN forms and saddles in the DFT code, from a learned potential's search, with the other methods as single points on those structures, scaled to their own lattices. They're at 0 K, with one defect in a small periodic cell. Each migration barrier counts from the lowest state in its own cell, so a boundary that binds the mover can have a higher one than the crystal and still carry more. A migration barrier leaves out the cost of forming the defect. Antisites weren't sought beside a guest, while one of the host's own defects stands for any small group that was found with that atom less or more. Too few measurements could be compared to pass or fail our migration barriers in conducting compounds. The mean error of r²SCAN was 1.56 eV for 3 loosely measured activation energies of guests in films of TiN (205% of their size, with all of ours too high). Such measurements disagree widely, and a film may have open gaps between its grains."}, {"for": ["N as an interstitial", "O as an interstitial", "F as an interstitial", "the Al interstitial", "the Ir interstitial"], "about": "r²SCAN forms and saddles in the DFT code, from a learned potential's search, with the other methods as single points on those structures, scaled to their own lattices. They're at 0 K, with one defect in a small periodic cell. Each migration barrier counts from the lowest state in its own cell, so a boundary that binds the mover can have a higher one than the crystal and still carry more. A migration barrier leaves out the cost of forming the defect. Antisites weren't sought beside a guest, while one of the host's own defects stands for any small group that was found with that atom less or more. Too few measurements could be compared to pass or fail our migration barriers in conducting compounds. The mean error of r²SCAN was 1.56 eV for 3 loosely measured activation energies of guests in films of TiN (205% of their size, with all of ours too high). Such measurements disagree widely, and a film may have open gaps between its grains. The perfect crystal's energy, from which a segregation energy counts, is corrected to a cell of 432 sites, by r²SCAN's change there, in every method. "}], "members": [{"member": "H as an interstitial", "r²SCAN": -0.73, "PBEsol": -0.63, "RPBE": -0.67}, {"member": "N as an interstitial", "r²SCAN": -1.04, "PBEsol": -0.98, "RPBE": -0.85}, {"member": "O as an interstitial", "r²SCAN": -0.55, "PBEsol": -0.55, "RPBE": -0.45}, {"member": "F as an interstitial", "r²SCAN": -0.98, "PBEsol": -0.87, "RPBE": -0.87}, {"member": "the Al interstitial", "r²SCAN": -2.56, "PBEsol": -2.29, "RPBE": -2.17}, {"member": "the Ir interstitial", "r²SCAN": -2.05, "PBEsol": -1.81, "RPBE": -1.65}], "agreement": {"margin": 0.05, "all methods": {"on_each_member's_sign": {"agree": 6, "disagree": 0}, "on_each_pair's_order": {"agree": 14, "disagree": 0, "too_close_to_tell": 1}}, "PBEsol against r²SCAN": {"on_each_member's_sign": {"agree": 6, "disagree": 0}, "on_each_pair's_order": {"agree": 15, "disagree": 0}, "mean_difference": 0.13, "mean_absolute_difference_as_percent_of_the_mean_size": 9.9, "mean_absolute_difference_in_changes_between_members_as_percent_of_their_mean_size": 13.5}, "RPBE against r²SCAN": {"on_each_member's_sign": {"agree": 6, "disagree": 0}, "on_each_pair's_order": {"agree": 14, "disagree": 0, "too_close_to_tell": 1}, "mean_difference": 0.208, "mean_absolute_difference_as_percent_of_the_mean_size": 15.8, "mean_absolute_difference_in_changes_between_members_as_percent_of_their_mean_size": 18.8}}}]}